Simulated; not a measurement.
{"material": "P4₂/mnm IrO₂(101) on P4₂/mnm TiO₂(101)", "family": "metals on semiconductors and insulators", "design": {"substrate": "TiO2", "film": "IrO2", "fit": 1}, "method": "One abrupt interface between two stoichiometric slabs in vacuum, at 0 K, with the film strained to the substrate. Indices are on the axes of each space group's standard setting. Each crystal was relaxed beforehand in r²SCAN+rVV10 in VASP. The learned potential PET-MAD ranked its faces and endings, and with D3 chose the arrangement, and but for magnetic metals and some other magnets set the film's thinning and inner displacements and each slab's far face, which DFT holds as they are. r²SCAN+rVV10 in our DFT code (PAW, 480 eV, dipole correction) relaxed up to 6 Å on each side of the interface, and the same atoms of each slab alone, for up to three pairs of endings. The values are those of the pair with the highest work of separation less the cost of its two cuts, which is the potential's less what the bare slabs gain in DFT. Band edges are those of the unstrained bulk crystals in HSE06, plus any spin–orbit shift from r²SCAN in VASP, lined up by the atoms' potentials in each slab's middle, and followed to the interface along any field there.", "check_against_measurements": {"summary": "The barriers were compared with published measurements on 249 pairs, whatever face was measured and with a pair's two barriers related by its measured gap, and were 0.45 eV off for electrons and 0.53 for holes (root mean square), with the largest misses on wide gaps. Their differences between two substrates under one metal beat predicting none, though for electrons only narrowly without the gaps of over 5 eV, but those between two metals on one substrate didn't: they were 0.44 eV off against 0.38, though 70% of those measured at 0.2 eV or more had the right sign. The works were compared with those of 62 pairs, mostly from liquid drops on ceramics or glass and then raised by 28% (the median by which the solid metals' calculated surface energies exceed their liquids' measured surface tensions), and were 0.76 J/m² too high on average, most of all on nitrides, SiC and diamond, and their differences were worse than predicting none (1.04 against 0.54 J/m²). The dipole is unchecked. Where two metals' barriers were calculated to differ by 0.65 eV or more, the measured difference was typically a third of that, so a ranking of metals is the calculation's, and may not hold in real contacts. The 25 electron barriers that were calculated at 0.6 eV or less, with 1.5 eV or more for holes, were 0.5 eV too low on average. About a fifth of the library was added after this comparison: most of its magnets, ordered alloys and semimetals, every crystal of over 24 atoms, and those with Pr, Nd or a noble gas. Eleven electron barriers with those metals, seven of them Cr's, were then 0.77 eV off, or 0.43 without Cr on BN, which was 2.2 eV too low. Three more were stopped unfinished.", "properties": {"electron barrier": {"bar": "missed, with an error in a change of substrate of 0.63 eV, against a bar of 0.40 and 1.31 for predicting no change", "least_change_taken_as_resolved": "0.65 eV"}, "hole barrier": {"bar": "missed, with an error in a change of substrate of 0.80 eV, against a bar of 0.40 and 1.71 for predicting no change", "least_change_taken_as_resolved": "0.8 eV"}}, "failed": {"a barrier's change between two metals on one substrate": "an error of 0.44 eV, against a bar of 0.40 and 0.38 for predicting no change", "work of separation": "an error in a change of 1.04 J/m², against a bar of 0.45 and 0.54 for predicting no change"}}, "known_limit": "Against measurements of liquid metals on crystals with a gap, this method's works of separation did worse than predicting no change. They are those of ideal, clean faces, and can be many times the measured ones, above all on diamond, SiC and nitrides.", "warnings": ["Nothing tests how far the two crystals would react in time, or whether this interface could be grown. Other faces, endings or oxygen contents can give very different values."], "substrate": {"formula": "TiO2", "space_group": "P4_2/mnm", "lattice_lengths_A": [4.587, 4.587, 2.957], "face": "(101)", "cells_in_the_ending": 1, "outer_planes_before_relaxing": "O₂, Ti₂ at 0.8 Å, O₂ at 1.5 Å, O₂ at 2.5 Å", "on_the_relaxed_bare_face": "each element's outermost atom lies at a depth of 0.0 Å for O and 0.8 Å for Ti", "hse06_gap_eV": 3.37, "r2scan_rvv10_gap_without_spin_orbit_coupling_eV": 2.21, "spin_orbit_coupling_included": false, "bare_ionisation_energy_eV": 7.54, "bare_electron_affinity_eV": 4.16}, "film": {"formula": "IrO2", "space_group": "P4_2/mnm", "lattice_lengths_A": [4.47, 4.47, 3.159], "face": "(101)", "cells_in_the_ending": 1, "outer_planes_before_relaxing": "O₂, Ir₂ at 0.8 Å, O₂ at 1.6 Å, O₂ at 2.6 Å", "on_the_relaxed_bare_face": "each element's outermost atom lies at a depth of 0.0 Å for O and 0.7 Å for Ir", "note": "The lattice lengths are the unstrained crystal's, and the bare levels the strained film's.", "bare_work_function_eV": 5.34}, "fit": "1 cell of IrO₂(101) on 1 of TiO₂(101), with [010] along [010], in 25.0 Å² and 78 atoms; the film is strained by +2.6% and −0.3% in the plane and −1.0% along its normal", "values": {"electron_barrier_eV": 1.48, "hole_barrier_eV": 1.89, "work_of_separation_J_per_m2": 3.59, "shortest_distance_across_A": 1.97, "interface_dipole_eV": -0.31}, "standard_errors": {}, "definitions": {"electron_barrier_eV": "The substrate's conduction edge less the Fermi level.", "hole_barrier_eV": "The Fermi level less the substrate's valence edge.", "work_of_separation_J_per_m2": "The energy to part the interface into two relaxed slabs, with the film still strained.", "shortest_distance_across_A": "The shortest distance between an atom of the substrate and one of the film.", "interface_dipole_eV": "How far joining raises the film's levels against the substrate's, from where a common vacuum level puts them."}, "search": ["the learned potential PET-MAD, with D3's dispersion, relaxed 32 placings, and has a work of separation of 3.58 J/m² for this one", "TiO₂ ends, before relaxing and in one cell of its face, in O₂, Ti₂ at 0.8 Å, O₂ at 1.5 Å, O₂ at 2.5 Å", "IrO₂ ends, before relaxing and in one cell of its face, in O₂, Ir₂ at 0.8 Å, O₂ at 1.6 Å, O₂ at 2.6 Å"], "other_endings": [], "bonding": "shortest distance across 1.97 Å (O–Ti, the film's atom first); contacts within 1.17 times their covalent radii and 0.7 Å of both atoms' shortest: O–Ti 8.0 per nm² at 1.97 Å, Ir–O 8.0 per nm² at 2.01 Å", "structure": {"cell_A": [[4.587, 0.0, 0.0], [0.0, 5.458, 0.0], [0.0, 0.0, 44.8]], "symbols": "O O Ti Ti O O O O Ti Ti O O O O Ti Ti O O O O Ti Ti O O O O Ti Ti O O O O Ti Ti O O O O Ti Ti O O O O Ti Ti O O O O Ir Ir O O O O Ir Ir O O O O Ir Ir O O O O Ir Ir O O O O Ir Ir O O", "substrate_atoms": 48, "positions_from_the_learned_potential_A": [[1.33, 4.52, 6.6], [0.96, 1.8, 6.6], [0.23, 0.34, 7.4], [2.07, 3.07, 7.4], [3.2, 1.43, 8.04], [3.68, 4.16, 8.04], [1.37, 2.94, 9.08], [0.92, 0.21, 9.08], [4.48, 4.09, 9.75], [2.4, 1.36, 9.76], [3.21, 5.3, 10.55], [3.67, 2.57, 10.55], [1.4, 1.35, 11.51], [0.89, 4.08, 11.52], [0.0, 2.55, 12.28], [2.29, 5.28, 12.28], [3.19, 3.73, 13.04], [3.69, 1.0, 13.04], [1.4, 5.24, 14.01], [0.9, 2.51, 14.01], [0.0, 0.95, 14.77], [2.29, 3.68, 14.77], [3.19, 2.12, 15.52], [3.69, 4.85, 15.52], [1.4, 3.63, 16.5], [0.9, 0.91, 16.5], [0.0, 4.81, 17.25], [2.29, 2.08, 17.25], [3.19, 0.52, 18.01], [3.69, 3.25, 18.01], [1.4, 2.03, 18.98], [0.9, 4.76, 18.98], [0.0, 3.2, 19.74], [2.29, 0.48, 19.74], [3.19, 4.38, 20.5], [3.69, 1.65, 20.5], [1.4, 0.43, 21.47], [0.9, 3.16, 21.47], [0.0, 1.64, 22.22], [2.29, 4.37, 22.22], [3.2, 2.79, 22.98], [3.69, 0.06, 22.98], [1.4, 4.28, 23.95], [0.89, 1.55, 23.95], [4.55, 0.06, 24.69], [2.32, 2.79, 24.68], [3.18, 1.16, 25.45], [3.7, 3.89, 25.45], [3.71, 0.18, 38.2], [3.16, 2.91, 38.2], [2.41, 4.46, 37.43], [4.47, 1.74, 37.43], [0.87, 3.41, 36.7], [1.42, 0.68, 36.7], [3.76, 2.01, 35.63], [3.12, 4.74, 35.63], [2.27, 0.94, 34.91], [0.02, 3.67, 34.91], [0.85, 5.32, 34.14], [1.45, 2.59, 34.14], [3.74, 3.9, 33.11], [3.15, 1.17, 33.11], [2.3, 2.81, 32.35], [0.0, 0.08, 32.35], [0.86, 1.71, 31.57], [1.43, 4.44, 31.57], [3.73, 0.3, 30.56], [3.15, 3.03, 30.56], [2.3, 4.66, 29.79], [4.59, 1.94, 29.79], [0.86, 3.57, 29.01], [1.43, 0.84, 29.02], [3.71, 2.16, 28.0], [3.17, 4.89, 28.0], [2.29, 1.05, 27.24], [0.0, 3.77, 27.24], [0.89, 5.39, 26.45], [1.4, 2.66, 26.45]], "relaxed_positions_A": [[1.33, 4.52, 6.6], [0.96, 1.8, 6.6], [0.23, 0.34, 7.4], [2.07, 3.07, 7.4], [3.2, 1.43, 8.04], [3.68, 4.16, 8.04], [1.37, 2.94, 9.08], [0.92, 0.21, 9.08], [4.48, 4.09, 9.75], [2.4, 1.36, 9.76], [3.21, 5.3, 10.55], [3.67, 2.57, 10.55], [1.4, 1.35, 11.51], [0.89, 4.08, 11.52], [0.0, 2.55, 12.28], [2.29, 5.28, 12.28], [3.19, 3.73, 13.04], [3.69, 1.0, 13.04], [1.4, 5.24, 14.01], [0.9, 2.51, 14.01], [0.0, 0.95, 14.77], [2.29, 3.68, 14.77], [3.19, 2.12, 15.52], [3.69, 4.85, 15.52], [1.4, 3.63, 16.5], [0.9, 0.91, 16.5], [0.0, 4.81, 17.25], [2.29, 2.08, 17.25], [3.19, 0.52, 18.01], [3.69, 3.25, 18.01], [1.4, 2.03, 18.98], [0.9, 4.76, 18.98], [0.0, 3.2, 19.74], [2.29, 0.48, 19.74], [3.19, 4.38, 20.49], [3.69, 1.65, 20.49], [1.4, 0.43, 21.46], [0.9, 3.16, 21.46], [0.01, 1.59, 22.22], [2.28, 4.32, 22.22], [3.19, 2.78, 22.97], [3.69, 0.05, 22.97], [1.4, 4.29, 23.95], [0.89, 1.56, 23.95], [4.58, -0.03, 24.69], [2.3, 2.7, 24.69], [3.22, 1.19, 25.44], [3.67, 3.92, 25.44], [3.71, 0.22, 38.16], [3.16, 2.95, 38.16], [2.41, 4.5, 37.39], [4.47, 1.77, 37.39], [0.87, 3.45, 36.67], [1.42, 0.72, 36.67], [3.76, 2.05, 35.6], [3.12, 4.78, 35.6], [2.27, 0.98, 34.88], [0.02, 3.71, 34.88], [0.85, 5.36, 34.1], [1.45, 2.63, 34.1], [3.73, 3.94, 33.08], [3.15, 1.21, 33.08], [2.29, 2.84, 32.31], [-0.0, 0.11, 32.31], [0.86, 1.75, 31.55], [1.44, 4.48, 31.55], [3.72, 0.34, 30.53], [3.16, 3.07, 30.53], [2.29, 4.7, 29.76], [4.59, 1.97, 29.77], [0.86, 3.6, 29.01], [1.43, 0.87, 29.01], [3.72, 2.21, 27.99], [3.16, 4.93, 27.99], [2.3, 1.09, 27.23], [-0.0, 3.82, 27.22], [0.89, 5.44, 26.44], [1.41, 2.71, 26.44]], "largest_force_eV_per_A": 0.086}, "run_times": ["structure search with the learned potential PET-MAD and D3 (78 atoms): 225 s on 16 vCPUs (AMD EPYC).", "r²SCAN+rVV10 potentials and edges of a bulk crystal in our DFT code (6 atoms): 4 s on 16 vCPUs (AMD EPYC).", "HSE06 band edges of a bulk crystal in our DFT code (6 atoms): 6 s on 16 vCPUs (AMD EPYC).", "r²SCAN+rVV10 relaxation of a slab in our DFT code, 3 runs (30 to 78 atoms): 34 to 335 s each on 16 vCPUs (AMD EPYC, Intel Xeon).", "r²SCAN+rVV10 single point of a slab in our DFT code, 3 runs (30 to 78 atoms): 28 to 110 s each on 16 vCPUs (AMD EPYC)."]}